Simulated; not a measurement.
{"material": "Pnnm PtO₂(110) on C2/c Lu₂SiO₅(10-1)", "family": "junctions of semiconductors and insulators", "design": {"substrate": "Lu2SiO5", "film": "PtO2", "fit": 1}, "method": "One abrupt interface between two stoichiometric slabs in vacuum, at 0 K, with the film strained to the substrate. Indices are on the axes of each space group's standard setting. Each crystal was relaxed beforehand in r²SCAN+rVV10 in VASP. The learned potential PET-MAD ranked its faces and endings, and with D3 chose the arrangement, and but for magnetic metals and some other magnets set the film's thinning and inner displacements and each slab's far face, which DFT holds as they are. r²SCAN+rVV10 in our DFT code (PAW, 480 eV, dipole correction) relaxed up to 6 Å on each side of the interface, and the same atoms of each slab alone, for up to three pairs of endings. The values are those of the pair with the highest work of separation less the cost of its two cuts, which is the potential's less what the bare slabs gain in DFT. Band edges are those of the unstrained bulk crystals in HSE06, plus any spin–orbit shift from r²SCAN in VASP, lined up by the atoms' potentials in each slab's middle, and followed to the interface along any field there.", "check_against_measurements": {"summary": "The valence offsets were compared with published measurements on 103 pairs, whatever face was measured, and the conduction offsets on 40, many of them derived from measured gaps. They were 0.91 and 0.93 eV off (root mean square). Half of the valence offsets were within 0.38 eV, but 19 missed by over 1 eV, and the worst by 3.9 eV. Sorted afterwards, those with a face that is said to be made neutral by a partly filled plane, or with a warning of a field, did no better than predicting no change, and those with a gap of over 6 eV were about 1.2 eV off. The work and the dipole are unchecked. About a fifth of the library was added after this comparison: most of its magnets, ordered alloys and semimetals, every crystal of over 24 atoms, and those with Pr, Nd or a noble gas.", "properties": {"valence offset": {"bar": "missed, with a mean error in a change of 0.92 eV, against a bar of 0.35 and 1.76 for predicting no change", "least_change_taken_as_resolved": "0.95 eV"}, "conduction offset": {"bar": "missed, with a mean error in a change of 0.70 eV, against a bar of 0.35 and 1.42 for predicting no change", "least_change_taken_as_resolved": "0.95 eV"}}}, "known_limit": "Where our DFT code holds a lanthanide's 4f shell in the core, it uses pslibrary's PAW files with an added f projector. That projector was set by agreement with VASP, so a repeat in VASP isn't wholly independent.", "warnings": ["The 4f electrons of Lu are held in the core, as for a trivalent atom, by pslibrary's PAW files with an added f projector that was set by agreement with VASP.", "Only those faces of Lu₂SiO₅ that have small cells were tried, so it may have one of lower energy.", "Nothing tests how far the two crystals would react in time, or whether this interface could be grown. Other faces, endings or oxygen contents can give very different values."], "caution": "Some of these results are doubtful; see the notes after them.", "substrate": {"formula": "Lu2SiO5", "space_group": "C2/c", "lattice_lengths_A": [14.141, 6.564, 10.09], "face": "(10-1)", "cells_in_the_ending": 1, "outer_planes_before_relaxing": "O₄, Lu₂ at 0.4 Å, Si₂O₂ at 1.0 Å, Lu₂O₂ at 1.7 Å", "on_the_relaxed_bare_face": "each element's outermost atom lies at a depth of 0.0 Å for O, 0.7 Å for Lu and 0.9 Å for Si", "hse06_gap_eV": 6.52, "r2scan_rvv10_gap_without_spin_orbit_coupling_eV": 5.37, "spin_orbit_coupling_included": true, "bare_ionisation_energy_eV": 8.35, "bare_electron_affinity_eV": 1.83}, "film": {"formula": "PtO2", "space_group": "Pnnm", "lattice_lengths_A": [4.501, 4.525, 3.154], "face": "(110)", "cells_in_the_ending": 1, "outer_planes_before_relaxing": "O, O at 0.9 Å, Pt₂ at 1.2 Å, O at 1.5 Å", "on_the_relaxed_bare_face": "each element's outermost atom lies at a depth of 0.0 Å for O and 1.2 Å for Pt", "note": "The lattice lengths are the unstrained crystal's, and the bare levels the strained film's.", "hse06_gap_eV": 2.11, "r2scan_rvv10_gap_without_spin_orbit_coupling_eV": 0.87, "spin_orbit_coupling_included": true, "bare_ionisation_energy_eV": 8.52, "bare_electron_affinity_eV": 6.41}, "fit": "4 cells of PtO₂(110) on 1 of Lu₂SiO₅(10-1), with [1-10] along [010], in 80.4 Å² and 296 atoms; the film is strained by +2.8% and −2.9% in the plane and +0.5% along its normal", "values": {"valence_offset_eV": 1.17, "conduction_offset_eV": -3.23, "work_of_separation_J_per_m2": 1.62, "shortest_distance_across_A": 1.99, "interface_dipole_eV": 1.35, "alignment": "straddling (type I), with the lower conduction edge in PtO₂ and the higher valence edge in PtO₂"}, "standard_errors": {}, "definitions": {"valence_offset_eV": "The film's valence edge less the substrate's.", "conduction_offset_eV": "The film's conduction edge less the substrate's.", "work_of_separation_J_per_m2": "The energy to part the interface into two relaxed slabs, with the film still strained.", "shortest_distance_across_A": "The shortest distance between an atom of the substrate and one of the film.", "interface_dipole_eV": "How far joining raises the film's levels against the substrate's, from where a common vacuum level puts them."}, "search": ["the learned potential PET-MAD, with D3's dispersion, relaxed 32 placings, and has a work of separation of 1.57 J/m² for this one", "Lu₂SiO₅ ends, before relaxing and in one cell of its face, in O₄, Lu₂ at 0.4 Å, Si₂O₂ at 1.0 Å, Lu₂O₂ at 1.7 Å", "PtO₂ ends, before relaxing and in one cell of its face, in O, O at 0.9 Å, Pt₂ at 1.2 Å, O at 1.5 Å"], "other_endings": [], "bonding": "shortest distance across 1.99 Å (Pt–O, the film's atom first); contacts within 1.17 times their covalent radii and 0.7 Å of both atoms' shortest: Pt–O 5.0 per nm² at 1.99–2.10 Å, O–Lu 7.5 per nm² at 2.31–2.58 Å, Pt–Lu 1.2 per nm² at 2.98 Å", "structure": {"cell_A": [[6.564, 0.0, 0.0], [0.0, 12.253, 0.0], [0.0, 0.0, 56.0]], "symbols": "O O O O Lu Lu O O Si Si Lu Lu O O O O O O O O Lu Lu Si Si O O Lu Lu O O O O O O O O Lu Lu O O Si Si Lu Lu O O O O O O O O Lu Lu Si Si O O Lu Lu O O O O O O O O Lu Lu O O Si Si Lu Lu O O O O O O O O Lu Lu Si Si O O Lu Lu O O O O O O O O Lu Lu O O Si Si Lu Lu O O O O O O O O Lu Lu Si Si O O Lu Lu O O O O O O Pt Pt O O O O Pt Pt O O O O Pt Pt O O O O Pt Pt O O O O Pt Pt O O O O Pt Pt O O O O Pt Pt O O O O Pt Pt O O O O Pt Pt O O O O Pt Pt O O O O Pt Pt O O O O Pt Pt O O O O Pt Pt O O O O Pt Pt O O O O Pt Pt O O O O Pt Pt O O O O Pt Pt O O O O Pt Pt O O O O Pt Pt O O O O Pt Pt O O O O Pt Pt O O O O Pt Pt O O O O Pt Pt O O O O Pt Pt O O O O Pt Pt O O O O Pt Pt O O O O Pt Pt O O O O Pt Pt O O", "substrate_atoms": 128, "positions_from_the_learned_potential_A": [[1.58, 6.61, 7.15], [1.71, 0.48, 7.15], [0.46, 9.15, 6.99], [2.83, 3.03, 7.0], [1.61, 4.59, 7.73], [1.67, 10.71, 7.73], [3.7, 10.24, 7.95], [6.14, 4.11, 7.95], [0.77, 7.82, 7.84], [2.51, 1.69, 7.85], [5.84, 2.13, 8.71], [4.0, 8.26, 8.71], [1.8, 8.42, 9.02], [1.48, 2.29, 9.02], [3.86, 1.16, 8.65], [5.99, 7.29, 8.64], [6.16, 12.23, 9.38], [3.68, 6.1, 9.38], [1.34, 5.07, 9.89], [1.95, 11.19, 9.89], [4.14, 11.43, 9.71], [5.71, 5.31, 9.7], [2.68, 5.7, 10.59], [0.6, 11.82, 10.59], [5.82, 3.16, 10.53], [4.02, 9.29, 10.53], [1.67, 9.03, 11.1], [1.62, 2.9, 11.1], [3.26, 4.39, 11.35], [0.02, 10.52, 11.35], [2.35, 6.93, 11.56], [0.93, 0.8, 11.56], [4.24, 11.74, 11.99], [5.61, 5.61, 11.99], [3.31, 1.99, 12.27], [6.53, 8.12, 12.27], [4.88, 9.61, 12.48], [4.96, 3.48, 12.48], [0.64, 3.15, 12.97], [2.64, 9.28, 12.97], [3.89, 0.68, 13.02], [5.96, 6.81, 13.02], [2.46, 7.18, 13.73], [0.82, 1.05, 13.73], [5.2, 1.28, 13.81], [4.65, 7.41, 13.81], [0.47, 6.33, 14.14], [2.81, 0.2, 14.14], [2.81, 5.1, 14.37], [0.47, 11.23, 14.37], [4.65, 10.15, 14.7], [5.2, 4.02, 14.7], [0.82, 4.25, 14.78], [2.46, 10.38, 14.78], [5.96, 10.75, 15.49], [3.89, 4.62, 15.49], [2.64, 8.28, 15.54], [0.64, 2.15, 15.54], [4.96, 1.82, 16.03], [4.88, 7.95, 16.03], [6.53, 9.43, 16.24], [3.32, 3.3, 16.24], [5.58, 11.97, 16.48], [4.26, 5.84, 16.48], [0.98, 4.53, 16.96], [2.3, 10.66, 16.96], [0.04, 7.07, 17.2], [3.24, 0.94, 17.2], [1.6, 2.42, 17.41], [1.68, 8.55, 17.41], [3.93, 8.22, 17.9], [5.92, 2.09, 17.9], [0.61, 5.74, 17.95], [2.67, 11.87, 17.95], [5.75, 12.24, 18.66], [4.1, 6.12, 18.66], [1.92, 6.35, 18.74], [1.36, 0.22, 18.74], [3.75, 11.4, 19.07], [6.09, 5.27, 19.07], [6.09, 10.16, 19.3], [3.75, 4.04, 19.3], [1.36, 2.96, 19.63], [1.92, 9.09, 19.63], [4.1, 9.32, 19.71], [5.75, 3.19, 19.71], [2.67, 3.56, 20.42], [0.61, 9.69, 20.42], [5.92, 1.09, 20.47], [3.93, 7.22, 20.47], [1.63, 6.89, 21.0], [1.63, 0.76, 21.02], [3.22, 2.3, 21.26], [0.03, 8.4, 21.21], [2.27, 4.81, 21.34], [0.98, 10.92, 21.39], [4.3, 9.63, 21.88], [5.51, 3.53, 21.9], [3.37, 12.15, 22.14], [6.51, 6.0, 22.29], [4.81, 7.49, 22.43], [5.03, 1.4, 22.41], [0.72, 1.0, 22.92], [2.61, 7.2, 22.82], [3.81, 10.78, 22.9], [5.96, 4.64, 23.01], [2.49, 4.89, 23.51], [0.72, 11.08, 23.59], [5.09, 11.37, 23.77], [4.65, 5.21, 23.84], [0.58, 3.94, 23.9], [2.65, 10.23, 23.87], [3.02, 3.0, 24.86], [0.25, 9.06, 24.76], [4.39, 8.21, 24.52], [5.37, 1.98, 24.54], [1.05, 1.99, 24.95], [2.22, 8.16, 24.77], [5.49, 8.67, 25.62], [4.42, 2.71, 25.65], [2.18, 6.1, 25.11], [0.66, 12.19, 25.34], [5.28, 11.96, 25.88], [3.86, 5.8, 26.24], [5.42, 7.33, 26.55], [4.5, 1.48, 26.72], [4.98, 9.96, 26.5], [5.06, 4.0, 26.42], [2.07, 10.47, 49.01], [4.22, 12.0, 48.11], [5.48, 10.47, 47.78], [2.21, 12.0, 47.78], [0.2, 12.0, 47.67], [2.46, 10.47, 46.5], [5.06, 10.46, 45.8], [0.83, 11.99, 44.88], [2.11, 10.46, 44.56], [5.39, 11.99, 44.56], [3.38, 11.99, 44.24], [5.71, 10.46, 43.31], [1.75, 10.45, 42.58], [4.11, 12.0, 41.66], [5.38, 10.46, 41.34], [2.1, 11.99, 41.34], [0.09, 11.99, 41.02], [2.45, 10.46, 40.1], [5.05, 10.45, 39.37], [0.84, 12.0, 38.46], [2.12, 10.46, 38.13], [5.4, 11.99, 38.13], [3.39, 11.99, 37.81], [5.75, 10.46, 36.89], [1.79, 10.45, 36.16], [4.14, 12.0, 35.25], [5.42, 10.46, 34.92], [2.14, 11.99, 34.92], [0.13, 11.99, 34.61], [2.48, 10.46, 33.69], [5.09, 10.45, 32.95], [0.85, 11.99, 32.02], [2.13, 10.47, 31.71], [5.41, 11.99, 31.72], [3.41, 12.0, 31.36], [5.73, 10.47, 30.45], [1.77, 10.47, 29.74], [3.97, 11.93, 28.53], [5.31, 10.37, 28.52], [1.95, 11.98, 28.41], [6.46, 11.98, 28.06], [2.19, 10.41, 27.2], [2.07, 1.28, 49.01], [4.22, 2.81, 48.11], [5.48, 1.28, 47.78], [2.21, 2.81, 47.78], [0.2, 2.81, 47.67], [2.46, 1.28, 46.5], [5.06, 1.27, 45.8], [0.83, 2.8, 44.88], [2.11, 1.27, 44.56], [5.39, 2.8, 44.56], [3.38, 2.8, 44.24], [5.71, 1.27, 43.31], [1.75, 1.26, 42.58], [4.11, 2.81, 41.66], [5.38, 1.27, 41.34], [2.1, 2.8, 41.34], [0.09, 2.8, 41.02], [2.45, 1.27, 40.1], [5.05, 1.26, 39.37], [0.84, 2.81, 38.46], [2.12, 1.27, 38.13], [5.4, 2.8, 38.13], [3.39, 2.8, 37.81], [5.75, 1.27, 36.89], [1.79, 1.26, 36.16], [4.14, 2.81, 35.25], [5.42, 1.27, 34.92], [2.14, 2.8, 34.92], [0.13, 2.8, 34.61], [2.48, 1.27, 33.69], [5.09, 1.26, 32.95], [0.85, 2.8, 32.03], [2.12, 1.27, 31.71], [5.41, 2.79, 31.71], [3.4, 2.8, 31.46], [5.76, 1.24, 30.47], [1.73, 1.25, 29.74], [4.01, 2.82, 28.94], [5.21, 1.27, 28.59], [2.03, 2.8, 28.52], [0.02, 2.74, 28.19], [1.94, 1.34, 27.15], [2.07, 4.34, 49.01], [4.22, 5.87, 48.11], [5.48, 4.34, 47.78], [2.21, 5.87, 47.78], [0.2, 5.87, 47.67], [2.46, 4.34, 46.5], [5.06, 4.33, 45.8], [0.83, 5.87, 44.88], [2.11, 4.34, 44.56], [5.39, 5.87, 44.56], [3.38, 5.87, 44.24], [5.71, 4.34, 43.31], [1.75, 4.33, 42.58], [4.11, 5.87, 41.66], [5.38, 4.33, 41.34], [2.1, 5.86, 41.34], [0.09, 5.86, 41.02], [2.45, 4.34, 40.1], [5.05, 4.33, 39.37], [0.84, 5.87, 38.46], [2.12, 4.33, 38.13], [5.4, 5.86, 38.13], [3.39, 5.86, 37.81], [5.75, 4.34, 36.89], [1.79, 4.33, 36.16], [4.14, 5.87, 35.25], [5.42, 4.33, 34.92], [2.14, 5.86, 34.92], [0.13, 5.86, 34.61], [2.48, 4.34, 33.69], [5.09, 4.33, 32.95], [0.86, 5.87, 32.03], [2.13, 4.34, 31.73], [5.41, 5.86, 31.72], [3.41, 5.87, 31.38], [5.75, 4.33, 30.45], [1.77, 4.33, 29.79], [4.1, 5.85, 28.55], [5.36, 4.25, 28.51], [2.05, 5.86, 28.55], [0.09, 5.8, 28.17], [2.29, 4.35, 27.25], [2.07, 7.4, 49.01], [4.22, 8.93, 48.11], [5.48, 7.4, 47.78], [2.21, 8.93, 47.78], [0.2, 8.94, 47.67], [2.46, 7.4, 46.5], [5.06, 7.4, 45.8], [0.83, 8.93, 44.88], [2.11, 7.4, 44.56], [5.39, 8.93, 44.56], [3.38, 8.93, 44.24], [5.71, 7.4, 43.31], [1.75, 7.39, 42.58], [4.11, 8.93, 41.66], [5.38, 7.4, 41.34], [2.1, 8.93, 41.34], [0.09, 8.92, 41.02], [2.45, 7.4, 40.1], [5.05, 7.39, 39.37], [0.84, 8.93, 38.46], [2.12, 7.4, 38.13], [5.4, 8.93, 38.13], [3.39, 8.92, 37.81], [5.75, 7.4, 36.89], [1.79, 7.39, 36.16], [4.14, 8.93, 35.25], [5.42, 7.4, 34.92], [2.14, 8.93, 34.92], [0.13, 8.92, 34.61], [2.48, 7.4, 33.69], [5.09, 7.39, 32.95], [0.86, 8.94, 32.03], [2.13, 7.4, 31.73], [5.41, 8.93, 31.72], [3.4, 8.93, 31.44], [5.74, 7.38, 30.49], [1.79, 7.4, 29.79], [4.11, 8.85, 28.9], [5.45, 7.37, 28.55], [2.13, 8.94, 28.52], [0.12, 8.91, 28.22], [2.37, 7.43, 27.21]], "relaxed_positions_A": [[1.58, 6.61, 7.15], [1.71, 0.48, 7.15], [0.46, 9.15, 6.99], [2.83, 3.03, 7.0], [1.61, 4.59, 7.73], [1.67, 10.71, 7.73], [3.7, 10.24, 7.95], [6.14, 4.11, 7.95], [0.77, 7.82, 7.84], [2.51, 1.69, 7.85], [5.84, 2.13, 8.71], [4.0, 8.26, 8.71], [1.8, 8.42, 9.02], [1.48, 2.29, 9.02], [3.86, 1.16, 8.65], [5.99, 7.29, 8.64], [6.16, 12.23, 9.38], [3.68, 6.1, 9.38], [1.34, 5.07, 9.89], [1.95, 11.19, 9.89], [4.14, 11.43, 9.71], [5.71, 5.31, 9.7], [2.68, 5.7, 10.59], [0.6, 11.82, 10.59], [5.82, 3.16, 10.53], [4.02, 9.29, 10.53], [1.67, 9.03, 11.1], [1.62, 2.9, 11.1], [3.26, 4.39, 11.35], [0.02, 10.52, 11.35], [2.35, 6.93, 11.56], [0.93, 0.8, 11.56], [4.24, 11.74, 11.99], [5.61, 5.61, 11.99], [3.31, 1.99, 12.27], [6.53, 8.12, 12.27], [4.88, 9.61, 12.48], [4.96, 3.48, 12.48], [0.64, 3.15, 12.97], [2.64, 9.28, 12.97], [3.89, 0.68, 13.02], [5.96, 6.81, 13.02], [2.46, 7.18, 13.73], [0.82, 1.05, 13.73], [5.2, 1.28, 13.81], [4.65, 7.41, 13.81], [0.47, 6.33, 14.14], [2.81, 0.2, 14.14], [2.81, 5.1, 14.37], [0.47, 11.23, 14.37], [4.65, 10.15, 14.7], [5.2, 4.02, 14.7], [0.82, 4.25, 14.78], [2.46, 10.38, 14.78], [5.96, 10.75, 15.49], [3.89, 4.62, 15.49], [2.64, 8.28, 15.54], [0.64, 2.15, 15.54], [4.96, 1.82, 16.03], [4.88, 7.95, 16.03], [6.53, 9.43, 16.24], [3.32, 3.3, 16.24], [5.58, 11.97, 16.48], [4.26, 5.84, 16.48], [0.98, 4.53, 16.96], [2.3, 10.66, 16.96], [0.04, 7.07, 17.2], [3.24, 0.94, 17.2], [1.6, 2.42, 17.41], [1.68, 8.55, 17.41], [3.93, 8.22, 17.9], [5.92, 2.09, 17.9], [0.61, 5.74, 17.95], [2.67, 11.87, 17.95], [5.75, 12.24, 18.66], [4.1, 6.12, 18.66], [1.92, 6.35, 18.74], [1.36, 0.22, 18.74], [3.75, 11.4, 19.07], [6.09, 5.27, 19.07], [6.09, 10.16, 19.3], [3.75, 4.04, 19.3], [1.36, 2.96, 19.63], [1.92, 9.09, 19.63], [4.1, 9.32, 19.71], [5.75, 3.19, 19.71], [2.67, 3.56, 20.42], [0.61, 9.69, 20.42], [5.92, 1.09, 20.47], [3.93, 7.22, 20.47], [1.65, 6.89, 20.97], [1.63, 0.76, 20.97], [3.21, 2.3, 21.27], [0.06, 8.41, 21.25], [2.26, 4.82, 21.33], [0.99, 10.94, 21.36], [4.32, 9.63, 21.86], [5.51, 3.52, 21.9], [3.37, 12.16, 22.15], [6.5, 6.02, 22.27], [4.82, 7.5, 22.39], [5.04, 1.4, 22.37], [0.71, 0.99, 22.86], [2.63, 7.15, 22.79], [3.83, 10.78, 22.88], [5.98, 4.64, 23.0], [2.53, 4.9, 23.47], [0.74, 11.05, 23.52], [5.11, 11.35, 23.77], [4.68, 5.19, 23.86], [0.63, 3.95, 23.85], [2.64, 10.19, 23.82], [3.07, 2.96, 24.8], [0.27, 9.06, 24.72], [4.39, 8.23, 24.48], [5.44, 1.95, 24.55], [1.1, 1.96, 24.77], [2.22, 8.13, 24.67], [5.49, 8.71, 25.56], [4.45, 2.67, 25.62], [2.25, 6.09, 25.09], [0.74, 12.19, 25.25], [5.41, 12.01, 25.82], [3.92, 5.8, 26.17], [5.42, 7.37, 26.51], [4.48, 1.42, 26.69], [5.03, 10.03, 26.44], [5.04, 3.99, 26.41], [2.0, 10.49, 48.97], [4.15, 12.02, 48.07], [5.42, 10.49, 47.74], [2.15, 12.02, 47.74], [0.13, 12.02, 47.63], [2.39, 10.49, 46.46], [4.99, 10.48, 45.76], [0.76, 12.02, 44.84], [2.04, 10.48, 44.52], [5.32, 12.02, 44.52], [3.31, 12.02, 44.2], [5.64, 10.48, 43.27], [1.69, 10.48, 42.54], [4.04, 12.02, 41.62], [5.32, 10.48, 41.3], [2.03, 12.01, 41.3], [0.02, 12.01, 40.98], [2.38, 10.48, 40.06], [4.99, 10.48, 39.33], [0.78, 12.02, 38.42], [2.05, 10.48, 38.09], [5.33, 12.01, 38.09], [3.32, 12.01, 37.77], [5.68, 10.48, 36.85], [1.72, 10.48, 36.12], [4.08, 12.02, 35.21], [5.35, 10.48, 34.88], [2.07, 12.01, 34.88], [0.06, 12.01, 34.57], [2.41, 10.48, 33.65], [5.02, 10.48, 32.91], [0.79, 12.01, 31.98], [2.07, 10.49, 31.66], [5.35, 12.01, 31.68], [3.33, 12.02, 31.36], [5.67, 10.5, 30.42], [1.72, 10.5, 29.69], [3.94, 11.96, 28.71], [5.28, 10.4, 28.47], [1.95, 12.01, 28.38], [6.46, 12.0, 28.01], [2.21, 10.45, 27.16], [2.0, 1.3, 48.97], [4.15, 2.83, 48.07], [5.42, 1.3, 47.74], [2.15, 2.83, 47.74], [0.13, 2.83, 47.63], [2.39, 1.3, 46.46], [4.99, 1.29, 45.76], [0.76, 2.83, 44.84], [2.04, 1.29, 44.52], [5.32, 2.83, 44.52], [3.31, 2.83, 44.2], [5.64, 1.29, 43.27], [1.69, 1.29, 42.54], [4.04, 2.83, 41.62], [5.32, 1.29, 41.3], [2.03, 2.82, 41.3], [0.02, 2.82, 40.98], [2.38, 1.29, 40.06], [4.99, 1.29, 39.33], [0.78, 2.83, 38.42], [2.05, 1.29, 38.09], [5.33, 2.82, 38.09], [3.32, 2.82, 37.77], [5.68, 1.29, 36.85], [1.72, 1.29, 36.12], [4.08, 2.83, 35.21], [5.35, 1.29, 34.88], [2.07, 2.82, 34.88], [0.06, 2.82, 34.57], [2.41, 1.29, 33.65], [5.02, 1.29, 32.91], [0.8, 2.83, 31.98], [2.05, 1.29, 31.66], [5.35, 2.82, 31.68], [3.33, 2.82, 31.39], [5.72, 1.27, 30.46], [1.67, 1.28, 29.69], [3.99, 2.82, 28.89], [5.19, 1.28, 28.56], [2.01, 2.82, 28.47], [-0.02, 2.75, 28.18], [1.91, 1.36, 27.12], [2.0, 4.36, 48.97], [4.15, 5.89, 48.07], [5.42, 4.36, 47.74], [2.15, 5.89, 47.74], [0.13, 5.9, 47.63], [2.39, 4.36, 46.46], [4.99, 4.36, 45.76], [0.76, 5.89, 44.84], [2.04, 4.36, 44.52], [5.32, 5.89, 44.52], [3.31, 5.89, 44.2], [5.64, 4.36, 43.27], [1.69, 4.35, 42.54], [4.04, 5.89, 41.62], [5.32, 4.36, 41.3], [2.03, 5.89, 41.3], [0.02, 5.88, 40.98], [2.38, 4.36, 40.06], [4.99, 4.35, 39.33], [0.78, 5.89, 38.42], [2.05, 4.36, 38.09], [5.33, 5.89, 38.09], [3.32, 5.88, 37.77], [5.68, 4.36, 36.85], [1.72, 4.35, 36.12], [4.08, 5.89, 35.21], [5.35, 4.36, 34.88], [2.07, 5.89, 34.88], [0.06, 5.88, 34.57], [2.41, 4.36, 33.65], [5.02, 4.35, 32.91], [0.8, 5.89, 31.99], [2.07, 4.36, 31.68], [5.35, 5.88, 31.68], [3.35, 5.89, 31.33], [5.68, 4.36, 30.43], [1.73, 4.37, 29.73], [4.09, 5.87, 28.47], [5.33, 4.27, 28.48], [2.03, 5.89, 28.48], [0.07, 5.82, 28.13], [2.29, 4.37, 27.2], [2.0, 7.42, 48.97], [4.15, 8.96, 48.07], [5.42, 7.43, 47.74], [2.15, 8.96, 47.74], [0.13, 8.96, 47.63], [2.39, 7.43, 46.46], [4.99, 7.42, 45.76], [0.76, 8.95, 44.84], [2.04, 7.42, 44.52], [5.32, 8.95, 44.52], [3.31, 8.95, 44.2], [5.64, 7.42, 43.27], [1.69, 7.41, 42.54], [4.04, 8.96, 41.62], [5.32, 7.42, 41.3], [2.03, 8.95, 41.3], [0.02, 8.95, 40.98], [2.38, 7.42, 40.06], [4.99, 7.41, 39.33], [0.78, 8.96, 38.42], [2.05, 7.42, 38.09], [5.33, 8.95, 38.09], [3.32, 8.95, 37.77], [5.68, 7.42, 36.85], [1.72, 7.41, 36.12], [4.08, 8.96, 35.21], [5.35, 7.42, 34.88], [2.07, 8.95, 34.88], [0.06, 8.95, 34.57], [2.41, 7.42, 33.65], [5.02, 7.41, 32.91], [0.8, 8.96, 31.98], [2.07, 7.42, 31.67], [5.35, 8.95, 31.67], [3.33, 8.96, 31.37], [5.67, 7.4, 30.46], [1.72, 7.42, 29.72], [4.09, 8.88, 28.84], [5.43, 7.39, 28.51], [2.11, 8.96, 28.48], [0.09, 8.94, 28.21], [2.35, 7.47, 27.16]], "largest_force_eV_per_A": 0.036}, "notes_on_the_results": {"warnings": ["Alone, the slab of PtO₂ has states deep in its gap, as a face that isn't fully reconstructed does. Its bare levels, the dipole and the work may therefore be far from a real surface's, and so may the line-up where the crystals hardly bond.", "The joined cell has next to no gap in r²SCAN, so the offsets depend on how the states there are filled.", "The joined cell has rearranged, moving an atom of O in Lu₂SiO₅ by 1.3 Å, and another search could end elsewhere."]}, "run_times": ["structure search with the learned potential PET-MAD and D3 (296 atoms): 1,311 s on 16 vCPUs (AMD EPYC).", "r²SCAN+rVV10 potentials and edges of a bulk crystal in our DFT code (32 atoms): 26 s on 16 vCPUs (AMD EPYC).", "HSE06 band edges of a bulk crystal in our DFT code (32 atoms): 62 s on 60 vCPUs (AMD EPYC).", "r²SCAN+rVV10 potentials and edges of a bulk crystal in our DFT code (6 atoms): 5 s on 16 vCPUs (AMD EPYC).", "HSE06 band edges of a bulk crystal in our DFT code (6 atoms): 6 s on 16 vCPUs (AMD EPYC).", "r²SCAN+rVV10 relaxation of a slab in our DFT code, 3 runs (296 atoms): 3,760 to 9,991 s each on 60 vCPUs (AMD EPYC, Intel Xeon).", "r²SCAN+rVV10 single point of a slab in our DFT code (296 atoms): 3,352 s on 60 vCPUs (Intel Xeon).", "r²SCAN+rVV10 relaxation of a slab in our DFT code (128 atoms): 1,083 s on 16 vCPUs (Intel Xeon).", "r²SCAN+rVV10 single point of a slab in our DFT code (128 atoms): 161 s on 16 vCPUs (AMD EPYC).", "r²SCAN+rVV10 relaxation of a slab in our DFT code (168 atoms): 871 s on 16 vCPUs (Intel Xeon).", "r²SCAN+rVV10 single point of a slab in our DFT code (168 atoms): 208 s on 16 vCPUs (Intel Xeon)."]}